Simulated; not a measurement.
{"formula": "Tl2B2S5", "space_group": "Cmcm", "property": "band gap", "method": {"name": "HSE06, without phonons or spin–orbit coupling, but for the values that name the coupling", "program": "dft", "known_error": "In our tests on 56 compounds of Tl, Pb or Bi, HSE06 without spin–orbit coupling missed the measured gap by 0.5 eV on average, and was usually too wide."}, "notes": ["HSE06's band edges were sought on its k-mesh, at points where the ground state's bands lie at or near their edges, and where its own levels pointed to a narrower gap. So a place that symmetry doesn't fix is usually taken from those bands, and is only rough.", "The change that spin–orbit coupling makes to the gap is from HSE06 made self-consistent with it.", "In our tests on 16 gaps under 4 eV, HSE06 with the coupling was 0.2 eV narrower than measured on average, and it can be 1 eV narrower in an ionic crystal.", "Coordinates of k are in the reciprocal axes of the conventional cell."], "structure": {"cell": {"a": 14.751, "b": 7.614, "c": 7.568}, "sites": [["Tl", "8e", 0.1588, 0, 0], ["B", "8g", 0.0966, 0.4033, 0.25], ["S", "4c", 0, 0.2539, 0.25], ["S", "8g", 0.0708, 0.6364, 0.25], ["S", "8g", 0.2094, 0.3213, 0.25]], "relaxed_in": "r²SCAN+rVV10", "starting_structure": "a guess, made by putting other elements into another crystal's structure, and relaxing or resizing it with learned potentials"}, "values": {"band_gap_eV": 2.88, "gap_type": "indirect", "valence_top_at": "near k = (1, 0.31, 0)", "conduction_bottom_at": "zone-boundary point k = (1, 0, 0)", "least_direct_gap_eV": 2.95, "least_direct_gap_at": "near k = (1, 0.31, 0)", "band_gap_with_spin_orbit_eV": 2.63, "least_direct_gap_with_spin_orbit_eV": 2.78}, "ground_state": {"method": "r²SCAN+rVV10", "program": "dft", "energy_above_hull_meV_per_atom": 8, "band_gap_eV": 2.35, "band_gap_with_spin_orbit_eV": 2.15, "magnetic_order": "none"}, "notes_on_the_results": {"notes": ["At their nearest, the two edges' k-points lie 0.26 Å⁻¹ apart."]}, "run_times": {"this_property": ["HSE06 single point with band energies, 2 runs (18 atoms, 3×3×3 k-mesh): 23 s (bands at 2 k-points) and 29 s (bands at 5 k-points) on 16 vCPUs (Intel Xeon).", "HSE06+SOC single point with band energies (18 atoms, 3×3×3 k-mesh, bands at 2 k-points): 87 s on 32 vCPUs (Intel Xeon).", "Together these used 60 vCPU-minutes."]}}